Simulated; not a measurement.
{"reaction": "HfI4 + SiH(CH3)3 → HfHI3 + SiI(CH3)3", "what": "Exchange of ligands in the gas: I on Hf changes places with H on the Si of SiH(CH3)3.", "about": "One reaction of two uncharged molecules in the gas. The first is a precursor for atomic layer or chemical vapour deposition, a fragment of one or the product of its earlier exchanges, and the other a co-reactant, etchant, by-product or radical that it may meet. Such reactions run where doses overlap, and are only analogues of those on a surface. The reaction was listed by rule, so the same pair may react faster in another way, and its molecules may never have been made. Each is taken as a monomer, though some, such as BH3 and many of Al's, dimerise. Formulas show which atoms are joined, and no multiple bonds.", "method": {"program": "PySCF 2.15.1, in Gaussian basis sets with density fitting. Elements beyond Kr have scalar-relativistic core potentials, and lighter ones no relativity.", "search": "The learned potential OrbMol-v2 searched each molecule's shapes, conformers and spins. It sought the path from random guesses with the bonds half made, and by drawing the free molecules together, and followed each saddle down on both sides. Isomers of one complex are taken to interconvert freely.", "structures": "The lowest few forms of each molecule and the lowest path's saddles were relaxed in ωB97X-D3(BJ), in def2-TZVP with def2-SVP on C and H. So were that path's intermediates, and the reactants' complex and the deepest one where the potential binds them by over 34 kJ/mol, in one whole spin. That functional also gave the harmonic vibrations (by finite differences), the dipoles, the Mayer bond orders and the Hirshfeld charges, whose free atoms are spherical, spin-restricted Hartree–Fock ones.", "energies": "Single points on those structures in def2-TZVPD, with no counterpoise correction. ωB97M-V is the main method, and each molecule has the spin that is lowest in it. Open shells are unrestricted, and so is a singlet saddle, pair's complex or molecule with a partly filled d shell, where ωB97X-D3(BJ) finds that lower. Those states were tested for stability only in that functional, from which the others start. The d⁰ molecules of Cr, Ru and Os were tested too, unless a doubt says otherwise, but are taken as open shells only where all four functionals prefer that by 8 kJ/mol or more, since exact exchange favours it. Other singlet molecules are restricted and untested. r²SCAN has no exact exchange, and usually puts barriers too low. Spin–orbit coupling is left out, but for the levels of free O, OH and halogen atoms, which are from separate first-order PBE0 runs in our DFT code.", "CCSD(T)": "On restricted Hartree–Fock orbitals with a frozen core, in def2-TZVPP, plus MP2's change on going to def2-QZVPP. It isn't extrapolated to a complete basis. Transition metals' outer s and p shells, and the d shells of Ga to Br and In to I, are correlated in these valence bases with no counterpoise correction, which overbinds their saddles and complexes (by up to 26 kJ/mol, or 39%, in a few tests in MP2).", "thermal_terms": "Ideal gases at 1 bar, of rigid rotors with unscaled harmonic vibrations, each in one conformer. The entropy of modes under about 100 cm⁻¹ is damped by Grimme's formula. All the methods share these terms.", "rates": "Transition-state theory from the free reactants over each saddle, with Eckart's tunnelling. That is in series with their meeting, as hard spheres 5 Å across, and with the products' parting, by detailed balance with such a meeting (or for a single product, with its falling apart at kT/h). They're forward rates, in the limit of high pressure, with any complex in a steady state. An error of 10 kJ/mol changes one eightfold at 300 °C. The shared entropies' error can be tenfold too, and isn't in the spread."}, "known_errors": ["Against measurements on small molecules, ωB97M-V missed three of our five marks. Its reaction enthalpies are off by 7 kJ/mol on average (8%) in 27 cases with no transition metal, which passed, and by 20 (24%) in 14 with one, which missed. Its 16 rates of abstraction are off threefold on average, which passed. Its 12 other rates are off twentyfold, and their changes between like cases by 106%, which missed. The worst are its only two of transition metals: Ti(NMe2)4 with NH3 is ten million times too slow, for no known reason, and Fe(CO)4 with H2, which changes spin, 20,000 times too fast. Its 20 activation energies are off by 7 kJ/mol (42%), which missed. In that order CCSD(T), which lacks that Ti case, is off by 6%, 16%, elevenfold, eightfold and 21%. Four more cases have no calculated rate. Nearly all the rates are of silanes and germanes, and none is of Mo, W, Ru, Rh or Ir, nor of an exchange between centres, a silylation, an addition to an oxo or a transfer of O.", "In 47 random cases with a rate, most of them small, a separate search from other random starts gave one over ten times higher in 1 (2%), by 300,000 times, and over ten times lower in 2.", "DFT refines only the potential's lowest saddle for a stage, unless that fails. "], "molecules": {"HfI4": {"spin": "singlet", "reacting_bonds": ["Hf–I 2.64 Å, order 1.26"], "charges_e": ["Hf +0.39"], "dipole_D": 0.0, "symmetry_number": 12}, "SiH(CH3)3": {"spin": "singlet", "reacting_bonds": ["Si–H 1.49 Å, order 0.94"], "charges_e": ["Si +0.36"], "dipole_D": 0.64, "symmetry_number": 3}, "HfHI3": {"spin": "singlet", "reacting_bonds": ["Hf–H 1.82 Å, order 0.99"], "charges_e": ["Hf +0.46"], "dipole_D": 0.49, "symmetry_number": 3}, "SiI(CH3)3": {"spin": "singlet", "reacting_bonds": ["Si–I 2.45 Å, order 1.06"], "charges_e": ["Si +0.35"], "dipole_D": 2.63, "symmetry_number": 3}}, "reaction_enthalpy_at_298_K_kJ_mol": {"ωB97M-V": 83.8, "PW6B95-D3(BJ)": 96.0, "PBE0-D3(BJ)": 90.7, "r²SCAN-D4": 93.0, "CCSD(T)": 95.8, "range": "12.2 kJ/mol, 13% of their mean size", "signs": "agree"}, "of_which_zero_point_kJ_mol": -3.4, "reaction_entropy_at_298_K_J_mol_K": 21.4, "ωB97M-V_reaction_free_energy_at_1_bar_kJ_mol": {"100 °C": 75.2, "200 °C": 72.1, "300 °C": 68.8, "400 °C": 65.2}, "paths": [{"whole_spin": "singlet", "tries": 128, "path": "The lowest found. A lower one may exist.", "stages": [{"saddle_between": "the reactants' complex and the products' complex, by descents in DFT", "imaginary_mode_cm-1": "91i", "enthalpy_over_the_free_reactants_at_298_K_kJ_mol": {"ωB97M-V": 90.2, "PW6B95-D3(BJ)": 81.6, "PBE0-D3(BJ)": 79.4, "r²SCAN-D4": 95.7, "range": "16.3 kJ/mol, 19% of their mean size", "signs": "agree"}, "of_which_zero_point_kJ_mol": 2.9, "entropy_at_298_K_J_mol_K": -168.3, "parting": ["Hf–I 2.83 Å, order 0.67", "Si–H 1.82 Å, order 0.28"], "forming": ["Hf–H 1.86 Å, order 0.60", "Si–I 2.68 Å, order 0.67"], "other_bonds_between_the_two": ["Hf–Si 3.22 Å, order 0.21"], "charge_on_the_first_reactants_atoms_e": -0.05, "structure_Å": "Hf 0.00 0.00 0.00; I 1.39 1.54 1.70; I -0.70 -2.03 1.57; I -2.16 -0.34 -1.79; I 1.86 -0.74 -1.77; C -2.57 3.30 -0.23; H -1.89 3.60 0.57; H -3.38 2.70 0.22; H -3.02 4.19 -0.69; Si -1.69 2.28 -1.53; H -1.10 1.50 0.01; C -2.65 2.59 -3.12; H -3.71 2.32 -3.01; H -2.59 3.67 -3.35; H -2.23 2.03 -3.97; C 0.08 2.69 -1.98; H 0.06 3.75 -2.28; H 0.41 2.10 -2.84; H 0.82 2.60 -1.17"}], "lowest_complexes_found": [{"what": "the reactants' complex", "enthalpy_over_the_free_reactants_at_298_K_kJ_mol": {"ωB97M-V": -35.1, "PW6B95-D3(BJ)": -38.6, "PBE0-D3(BJ)": -39.2, "r²SCAN-D4": -28.2, "range": "11.0 kJ/mol, 31% of their mean size", "signs": "agree"}, "entropy_at_298_K_J_mol_K": -150.6, "parting": ["Hf–I 2.67 Å, order 1.18", "Si–H 1.50 Å, order 0.64"], "forming": ["Hf–H 2.06 Å, order 0.21", "Si–I 3.99 Å, order 0.00"], "charge_on_the_first_reactants_atoms_e": -0.09}]}], "rates": {"°C": [100, 200, 300, 400], "log10_rate_constant_cm3_per_molecule_and_s": {"ωB97M-V": [-27.9, -25.2, -23.4, -22.1], "PW6B95-D3(BJ)": [-26.7, -24.2, -22.6, -21.4], "PBE0-D3(BJ)": [-26.4, -24.0, -22.4, -21.2], "r²SCAN-D4": [-28.7, -25.8, -23.9, -22.5], "range": [2.3, 1.8, 1.5, 1.3]}, "ωB97M-V_log10_chance_per_collision": [-18.4, -15.7, -13.9, -12.6], "ωB97M-V_limited_at_300_°C_by": "a saddle", "ωB97M-V_tunnelling_factor_at_the_highest_saddle": [1.0, 1.0, 1.0, 1.0]}, "run_times": ["search over shapes, conformers and spins, with the learned potential OrbMol-v2, 4 runs (5 to 14 atoms): 11 to 27 s each on 4 vCPUs (AMD EPYC, Intel Xeon).", "ωB97X-D3(BJ) relaxations and vibrations, and single points in four functionals, in PySCF, 3 runs (5 to 14 atoms): 145 to 308 s each on 8 vCPUs (AMD EPYC).", "ωB97X-D3(BJ) relaxations and vibrations, and single points in four functionals, in PySCF (14 atoms): 213 s on 4 vCPUs (AMD EPYC).", "search for a reaction's path, with the learned potential OrbMol-v2, 2 runs (19 atoms): 498 to 576 s each on 16 vCPUs (AMD EPYC).", "ωB97X-D3(BJ) saddle search and vibrations, and single points in four functionals, in PySCF (19 atoms): 6,058 s on 16 vCPUs (AMD EPYC).", "ωB97X-D3(BJ) relaxation of a complex, its vibrations, and single points in four functionals, in PySCF (19 atoms): 2,984 s on 16 vCPUs (AMD EPYC).", "CCSD(T) in a triple-zeta basis, and MP2 in that and a quadruple-zeta one, in PySCF, 3 runs (5 to 14 atoms): 568 to 1,367 s each on 16 vCPUs (AMD EPYC).", "CCSD(T) in a triple-zeta basis, and MP2 in that and a quadruple-zeta one, in PySCF (14 atoms): 525 s on 8 vCPUs (Intel Xeon)."]}